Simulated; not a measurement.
{"series": "Paramagnetic Ag on a site of a group-IV crystal, at the charge -2, with S = 1/2", "what_changes": "the host or the site, and with them perhaps the atom that holds the spin", "about": "These values are gathered from the members' own records, and the series may have further members that aren't given here. A pair of members is compared in the methods that have both. The methods disagree on it if two put it in opposite orders, each by more than any stated margin, and it's otherwise too close to tell if one is within that margin. Signs are counted likewise. A percentage is null where the mean size is within the margin. Agreement between methods doesn't show that they're right.", "quantities": [{"quantity": "the isotropic hyperfine coupling of ¹⁰⁷Ag, in MHz", "methods_and_checks": ["These are calculated by DFT in VASP, in HSE06, a dielectric-dependent PBE0, r²SCAN and PBEsol, all at HSE06's static structure, with no spin–orbit coupling. Even in the hybrids, a small isotropic part can be off by tens of per cent or more for that reason, as each record's tests on radicals show. Each cell has one k-point. For the same spin density a coupling goes as 1/S. Against measured couplings, HSE06's median error in size was 7% for nuclei other than transition-metal guests' own, which passed our check, and 39% for those, which missed it: d³ and d⁵ ions were too small, and the d⁷ and d⁸ ions of Co, Ni and Cu too large."], "members": [{"member": "Ag_C(-2) in diamond", "HSE06": 41.1, "DD-PBE0": 33.3, "r²SCAN": 41.5, "PBEsol": 6.58}, {"member": "Ag_Ge(-2) in germanium", "note": "its one k-point may be rough; its spin is spread widely", "HSE06": 13.2, "DD-PBE0": 6.68, "r²SCAN": 13.3, "PBEsol": 1.57}, {"member": "Ag_Si(-2) in 3C-SiC", "note": "its own record has a further note", "HSE06": 42.2, "DD-PBE0": 35.7, "r²SCAN": 37.7, "PBEsol": 17.3}, {"member": "Ag_Si(-2) in 4H-SiC", "note": "on the hexagonal site of Si", "HSE06": 43.6, "DD-PBE0": 35.4, "r²SCAN": 36.3, "PBEsol": 17.2}, {"member": "Ag_Si(-2) in SiGe, ordered as zinc blende (the real alloy is random)", "note": "its own record has a further note", "HSE06": 16.9, "DD-PBE0": 10.4, "r²SCAN": 16.9, "PBEsol": 3.38}, {"member": "Ag_Si(-2) in silicon", "note": "its one k-point may be rough; its own record has a further note. The energy changes little in HSE06 as the spin is shared otherwise among its atoms, so a real centre may share it otherwise, or show an average. In PBEsol this coupling differs between the one k-point and a mesh by 41% of the larger.", "HSE06": 18.4, "DD-PBE0": 13.3, "r²SCAN": 20.7}]}, {"quantity": "the net spin in the space that is nearer to the guest than to any other atom, in electrons", "methods_and_checks": ["These are calculated by DFT in VASP, in HSE06, a dielectric-dependent PBE0, r²SCAN and PBEsol, all at HSE06's static structure, with no spin–orbit coupling. Even in the hybrids, a small isotropic part can be off by tens of per cent or more for that reason, as each record's tests on radicals show. Each cell has one k-point. For the same spin density a coupling goes as 1/S. Against measured couplings, HSE06's median error in size was 7% for nuclei other than transition-metal guests' own, which passed our check, and 39% for those, which missed it: d³ and d⁵ ions were too small, and the d⁷ and d⁸ ions of Co, Ni and Cu too large."], "members": [{"member": "Ag_C(-2) in diamond", "HSE06": 0.229, "DD-PBE0": 0.225, "r²SCAN": 0.215, "PBEsol": 0.212}, {"member": "Ag_Ge(-2) in germanium", "note": "its one k-point may be rough; its spin is spread widely", "HSE06": 0.141, "DD-PBE0": 0.125, "r²SCAN": 0.133, "PBEsol": 0.11}, {"member": "Ag_Si(-2) in 3C-SiC", "note": "its own record has a further note", "HSE06": 0.189, "DD-PBE0": 0.187, "r²SCAN": 0.179, "PBEsol": 0.17}, {"member": "Ag_Si(-2) in 4H-SiC", "note": "on the hexagonal site of Si", "HSE06": 0.198, "DD-PBE0": 0.196, "r²SCAN": 0.192, "PBEsol": 0.187}, {"member": "Ag_Si(-2) in SiGe, ordered as zinc blende (the real alloy is random)", "note": "its own record has a further note", "HSE06": 0.159, "DD-PBE0": 0.149, "r²SCAN": 0.151, "PBEsol": 0.108}, {"member": "Ag_Si(-2) in silicon", "note": "its one k-point may be rough; its own record has a further note. The energy changes little in HSE06 as the spin is shared otherwise among its atoms, so a real centre may share it otherwise, or show an average.", "HSE06": 0.171, "DD-PBE0": 0.162, "r²SCAN": 0.16, "PBEsol": 0.073}], "agreement": {"margin": 0.02, "all methods": {"on_each_member's_sign": {"agree": 6, "disagree": 0}, "on_each_pair's_order": {"agree": 10, "disagree": 1, "too_close_to_tell": 4}}, "DD-PBE0 against HSE06": {"on_each_member's_sign": {"agree": 6, "disagree": 0}, "on_each_pair's_order": {"agree": 11, "disagree": 0, "too_close_to_tell": 4}, "mean_difference": -0.00717, "mean_absolute_difference_as_percent_of_the_mean_size": 4.0, "mean_absolute_difference_in_changes_between_members_as_percent_of_their_mean_size": 17.2}, "r²SCAN against HSE06": {"on_each_member's_sign": {"agree": 6, "disagree": 0}, "on_each_pair's_order": {"agree": 11, "disagree": 0, "too_close_to_tell": 4}, "mean_difference": -0.0095, "mean_absolute_difference_as_percent_of_the_mean_size": 5.2, "mean_absolute_difference_in_changes_between_members_as_percent_of_their_mean_size": 8.9}, "PBEsol against HSE06": {"on_each_member's_sign": {"agree": 6, "disagree": 0}, "on_each_pair's_order": {"agree": 10, "disagree": 1, "too_close_to_tell": 4}, "mean_difference": -0.0378, "mean_absolute_difference_as_percent_of_the_mean_size": 20.9, "mean_absolute_difference_in_changes_between_members_as_percent_of_their_mean_size": 95.5}}}]}